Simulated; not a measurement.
{"material": "Pm-3m NdHg(100) on Fm-3m MnS(100)", "family": "metals on semiconductors and insulators", "design": {"substrate": "MnS", "film": "NdHg", "fit": 1}, "method": "One abrupt interface between two stoichiometric slabs in vacuum, at 0 K, with the film strained to the substrate. Indices are on the axes of each space group's standard setting. Each crystal was relaxed beforehand in r²SCAN+rVV10 in VASP. The learned potential PET-MAD ranked its faces and endings, and with D3 chose the arrangement, and but for magnetic metals and some other magnets set the film's thinning and inner displacements and each slab's far face, which DFT holds as they are. r²SCAN+rVV10 in our DFT code (PAW, 480 eV, dipole correction) relaxed up to 6 Å on each side of the interface, and the same atoms of each slab alone, for up to three pairs of endings. The values are those of the pair with the highest work of separation less the cost of its two cuts, which is the potential's less what the bare slabs gain in DFT. Band edges are those of the unstrained bulk crystals in HSE06, plus any spin–orbit shift from r²SCAN in VASP, lined up by the atoms' potentials in each slab's middle, and followed to the interface along any field there.", "check_against_measurements": {"summary": "The barriers were compared with published measurements on 249 pairs, whatever face was measured and with a pair's two barriers related by its measured gap, and were 0.45 eV off for electrons and 0.53 for holes (root mean square), with the largest misses on wide gaps. Their differences between two substrates under one metal beat predicting none, though for electrons only narrowly without the gaps of over 5 eV, but those between two metals on one substrate didn't: they were 0.44 eV off against 0.38, though 70% of those measured at 0.2 eV or more had the right sign. The works were compared with those of 62 pairs, mostly from liquid drops on ceramics or glass and then raised by 28% (the median by which the solid metals' calculated surface energies exceed their liquids' measured surface tensions), and were 0.76 J/m² too high on average, most of all on nitrides, SiC and diamond, and their differences were worse than predicting none (1.04 against 0.54 J/m²). The dipole is unchecked. Where two metals' barriers were calculated to differ by 0.65 eV or more, the measured difference was typically a third of that, so a ranking of metals is the calculation's, and may not hold in real contacts. The 25 electron barriers that were calculated at 0.6 eV or less, with 1.5 eV or more for holes, were 0.5 eV too low on average. About a fifth of the library was added after this comparison: most of its magnets, ordered alloys and semimetals, every crystal of over 24 atoms, and those with Pr, Nd or a noble gas. Eleven electron barriers with those metals, seven of them Cr's, were then 0.77 eV off, or 0.43 without Cr on BN, which was 2.2 eV too low. Three more were stopped unfinished.", "properties": {"electron barrier": {"bar": "missed, with an error in a change of substrate of 0.63 eV, against a bar of 0.40 and 1.31 for predicting no change", "least_change_taken_as_resolved": "0.65 eV"}, "hole barrier": {"bar": "missed, with an error in a change of substrate of 0.80 eV, against a bar of 0.40 and 1.71 for predicting no change", "least_change_taken_as_resolved": "0.8 eV"}}, "failed": {"a barrier's change between two metals on one substrate": "an error of 0.44 eV, against a bar of 0.40 and 0.38 for predicting no change", "work of separation": "an error in a change of 1.04 J/m², against a bar of 0.45 and 0.54 for predicting no change"}}, "known_limit": "Against measurements of liquid metals on crystals with a gap, this method's works of separation did worse than predicting no change. They are those of ideal, clean faces, and can be many times the measured ones, above all on diamond, SiC and nitrides. Our DFT code often warns that a k-mesh, which is shifted off Γ, lacks the crystal's symmetry. For 107 bulk crystals with that warning, the HSE06 gaps were within 0.1 eV of VASP's. Its effect on the slabs is untested.", "warnings": ["HSE06 can miss a magnet's gap by over 1 eV. It makes those of iron(III)'s and chromium(III)'s oxides too wide, and those of manganese(II)'s compounds too narrow.", "The 4f electrons of Nd are held in the core, as for a trivalent atom, by pslibrary's PAW files with an added f projector that was set by agreement with VASP.", "Nothing tests how far the two crystals would react in time, or whether this interface could be grown. Other faces, endings or oxygen contents can give very different values."], "substrate": {"formula": "MnS", "space_group": "Fm-3m", "lattice_lengths_A": [5.145, 5.145, 5.145], "face": "(100)", "cells_in_the_ending": 1, "outer_planes_before_relaxing": "Mn₂S₂, Mn₂S₂ at 2.6 Å", "on_the_relaxed_bare_face": "each element's outermost atom lies at a depth of 0.0 Å for S and 0.2 Å for Mn", "space_group_note": "The group is that without the spins. The cell was relaxed in a magnetic order of lower symmetry.", "hse06_gap_eV": 2.82, "r2scan_rvv10_gap_without_spin_orbit_coupling_eV": 1.64, "spin_orbit_coupling_included": false, "bare_ionisation_energy_eV": 5.33, "bare_electron_affinity_eV": 2.51}, "film": {"formula": "NdHg", "space_group": "Pm-3m", "lattice_lengths_A": [3.8, 3.8, 3.8], "face": "(100)", "cells_in_the_ending": 1, "outer_planes_before_relaxing": "Nd, Hg at 1.9 Å", "on_the_relaxed_bare_face": "each element's outermost atom lies at a depth of 0.0 Å for Nd and 1.9 Å for Hg", "note": "The lattice lengths are the unstrained crystal's, and the bare levels the strained film's.", "bare_work_function_eV": 3.26}, "fit": "2 cells of NdHg(100) on 1 of MnS(100), with [010] along [011], in 26.5 Å² and 44 atoms; the film is strained by −4.0% and −4.5% in the plane and +8.0% along its normal", "values": {"electron_barrier_eV": 0.97, "hole_barrier_eV": 1.85, "work_of_separation_J_per_m2": 1.82, "shortest_distance_across_A": 2.77, "interface_dipole_eV": -0.22}, "standard_errors": {}, "definitions": {"electron_barrier_eV": "The substrate's conduction edge less the Fermi level.", "hole_barrier_eV": "The Fermi level less the substrate's valence edge.", "work_of_separation_J_per_m2": "The energy to part the interface into two relaxed slabs, with the film still strained.", "shortest_distance_across_A": "The shortest distance between an atom of the substrate and one of the film.", "interface_dipole_eV": "How far joining raises the film's levels against the substrate's, from where a common vacuum level puts them."}, "search": ["the learned potential PET-MAD, with D3's dispersion, relaxed 32 placings of 2 pairs of endings, and has a work of separation of 1.47 J/m² for this one", "MnS ends, before relaxing and in one cell of its face, in Mn₂S₂, Mn₂S₂ at 2.6 Å", "NdHg ends, before relaxing and in one cell of its face, in Nd, Hg at 1.9 Å", "the potential has no spin, and was given Mg in place of Mn and La in place of Nd"], "other_endings": ["in the same DFT with NdHg ending in Hg, Nd at 1.9 Å, which ranks 1.15 J/m² behind: electron barrier 1.19 eV, hole barrier 1.63 eV, dipole +0.39 eV and work of separation 0.74 J/m², with a bare work function of 4.09 eV for NdHg and Hg–S nearest across (its joined cell's furthest atom, of Hg, moved 0.14 Å)"], "bonding": "shortest distance across 2.77 Å (Nd–S, the film's atom first); contacts within 1.17 times their covalent radii and 0.7 Å of both atoms' shortest: Nd–S 7.6 per nm² at 2.77 Å", "magnetism": ["bulk MnS is antiferromagnetic, with 4.3 µB on Mn, which came lowest from 3 collinear starts in VASP's r²SCAN before it was relaxed, by 76 meV for each magnetic atom; longer and non-collinear orders weren't tried, and the real crystal's may differ", "in our DFT code's spheres, which differ from VASP's, its magnetic atoms nearest the interface have 4.1 to 4.2 µB on Mn, against 4.3 µB on Mn at the bare face; inside the slab they have 4.3 µB on Mn", "MnS's cells are counted as magnetic ones, and its slab's moments needn't cancel", "with spins started as in the bulk, the joined cell has −0.2 µB, and its parts 0.0"], "moments_of_the_structures_atoms_bohr_magnetons": [4.29, 0.03, -4.29, -0.03, 4.3, -0.01, -4.3, 0.01, 4.29, 0.0, -4.29, -0.0, 4.28, -0.0, -4.28, 0.0, 4.29, -0.0, -4.28, -0.0, 4.26, 0.0, -4.26, -0.0, 4.14, -0.02, -4.2, 0.02, 0.0, -0.0, -0.0, 0.01, 0.0, 0.01, 0.0, -0.0, -0.0, -0.01, -0.0, -0.01, -0.0, -0.01, -0.01, -0.02], "structure": {"cell_A": [[3.646, 0.0, 0.0], [0.0, 7.261, 0.0], [0.0, 0.0, 48.0]], "symbols": "Mn S Mn S Mn S Mn S Mn S Mn S Mn S Mn S Mn S Mn S Mn S Mn S Mn S Mn S Hg Nd Hg Nd Hg Nd Hg Nd Hg Nd Hg Nd Hg Nd Hg Nd", "substrate_atoms": 28, "positions_from_the_learned_potential_A": [[3.64, 3.57, 7.55], [1.82, 5.38, 7.36], [3.64, 7.2, 7.55], [1.82, 1.75, 7.36], [1.82, 5.38, 9.98], [3.65, 7.2, 10.06], [1.82, 1.75, 9.98], [3.65, 3.57, 10.07], [0.0, 7.2, 12.64], [1.82, 1.75, 12.64], [0.0, 3.57, 12.64], [1.82, 5.38, 12.64], [1.82, 1.77, 15.21], [0.0, 3.58, 15.21], [1.82, 5.4, 15.21], [0.0, 7.21, 15.21], [0.0, 3.6, 17.78], [1.82, 5.41, 17.78], [-0.0, 7.23, 17.78], [1.82, 1.78, 17.78], [1.82, 5.42, 20.34], [3.65, 7.23, 20.42], [1.82, 1.79, 20.34], [3.65, 3.6, 20.42], [0.0, 7.23, 22.98], [1.83, 1.78, 23.0], [0.0, 3.6, 22.97], [1.83, 5.42, 22.99], [0.01, 7.23, 40.64], [1.83, 1.78, 38.67], [0.01, 7.23, 36.56], [1.82, 1.79, 34.4], [3.65, 7.23, 32.34], [1.82, 1.78, 30.15], [0.01, 7.23, 27.99], [1.82, 1.79, 25.82], [0.01, 3.6, 40.64], [1.83, 5.41, 38.67], [0.01, 3.6, 36.56], [1.82, 5.42, 34.4], [3.65, 3.6, 32.34], [1.82, 5.42, 30.15], [0.01, 3.6, 27.99], [1.82, 5.42, 25.82]], "relaxed_positions_A": [[3.64, 3.57, 7.55], [1.82, 5.38, 7.36], [3.64, 7.2, 7.55], [1.82, 1.75, 7.36], [1.82, 5.38, 9.98], [3.65, 7.2, 10.06], [1.82, 1.75, 9.98], [3.65, 3.57, 10.07], [0.0, 7.2, 12.64], [1.82, 1.75, 12.64], [0.0, 3.57, 12.64], [1.82, 5.38, 12.64], [1.82, 1.77, 15.21], [0.0, 3.58, 15.21], [1.82, 5.4, 15.21], [0.0, 7.21, 15.21], [0.0, 3.6, 17.78], [1.82, 5.41, 17.78], [0.0, 7.23, 17.78], [1.82, 1.78, 17.78], [1.82, 5.41, 20.36], [3.65, 7.23, 20.35], [1.82, 1.78, 20.36], [3.65, 3.6, 20.38], [-0.0, 7.29, 22.88], [1.82, 1.81, 22.91], [-0.0, 3.66, 22.96], [1.82, 5.46, 22.9], [0.01, 7.24, 39.91], [1.83, 1.8, 37.94], [0.01, 7.25, 35.83], [1.82, 1.8, 33.66], [3.65, 7.24, 31.61], [1.82, 1.8, 29.65], [-0.0, 7.26, 27.64], [1.82, 1.82, 25.67], [0.01, 3.61, 39.91], [1.83, 5.43, 37.94], [0.01, 3.62, 35.83], [1.82, 5.43, 33.66], [3.65, 3.61, 31.61], [1.82, 5.43, 29.65], [-0.0, 3.62, 27.64], [1.82, 5.44, 25.67]], "largest_force_eV_per_A": 0.075}, "run_times": ["structure search with the learned potential PET-MAD and D3 (44 atoms): 73 s on 16 vCPUs (AMD EPYC).", "r²SCAN+rVV10 potentials and edges of a bulk crystal in our DFT code (4 atoms): 8 s on 16 vCPUs (AMD EPYC).", "HSE06 band edges of a bulk crystal in our DFT code (4 atoms): 10 s on 16 vCPUs (Intel Xeon).", "r²SCAN+rVV10 relaxation of a slab in our DFT code, 3 runs (16 to 44 atoms): 194 to 3,870 s each on 16 vCPUs (Intel Xeon).", "r²SCAN+rVV10 relaxation of a slab in our DFT code, 2 runs (28 to 44 atoms): 75 to 114 s each on 16 vCPUs (Intel Xeon).", "r²SCAN+rVV10 single point of a slab in our DFT code (44 atoms): 7,105 s on 16 vCPUs (Intel Xeon).", "r²SCAN+rVV10 single point of a slab in our DFT code, 4 runs (16 to 44 atoms): 48 to 1,848 s each on 16 vCPUs (Intel Xeon).", "r²SCAN+rVV10 relaxation of a slab in our DFT code (16 atoms): 253 s on 16 vCPUs (Intel Xeon)."]}